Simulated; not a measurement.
{"series": "Core-level shifts of Si in bixbyite In₂O₃", "what_changes": "its site, its partner and the charge", "about": "These values are gathered from the members' own records, and the series may have further members that aren't given here. A pair of members is compared in the methods that have both. The methods disagree on it if two put it in opposite orders, each by more than any stated margin, and it's otherwise too close to tell if one is within that margin. Signs are counted likewise. A percentage is null where the mean size is within the margin. Agreement between methods doesn't show that they're right.", "quantities": [{"quantity": "its Si 2p shift, against the line of Si_In(+1) in the same crystal, in eV", "methods_and_checks": ["Each is a ΔSCF shift in VASP, with a whole core hole, on r²SCAN's structure in a cell of 160 sites, and is positive for a higher binding energy. A small v is a vacancy. This method missed its lab check: r²SCAN's shifts of hosts' atoms were a mean 56% off those measured for the same bonds at surfaces, at interfaces and in films, mostly too large at charged defects and too small at neutral ones, and its shifts of guests were 89% off. That of Si–H in silicon had the wrong sign, and no metal's line was checked. In our tests on a few gas molecules, the frozen core of this PAW file for Si made Si 2p shifts about 10% larger than all-electron ΔSCF's in PySCF with bonds to F or Cl, and about 20% with bonds to O."], "members": [{"member": "Al_In–Si_In(+1)", "note": "The Si has 4 O at 1.66 to 1.69 Å. The site of In that holds Al is of kind 1 of 2, which has 6 O at 2.18 Å in the perfect crystal. The site of In that holds Si is of kind 2 of 2, which has 6 O at 2.13 to 2.23 Å in the perfect crystal.", "r²SCAN": -0.56, "HSE06": -0.59, "PBEsol": -0.56}, {"member": "F_O–Si_In(+2)", "note": "The Si has 4 O at 1.67 to 1.70 Å. The site of In that holds Si is of kind 2 of 2, which has 6 O at 2.13 to 2.23 Å in the perfect crystal.", "r²SCAN": -0.08, "HSE06": -0.1, "PBEsol": -0.11}, {"member": "Ga_In–Si_In(+1)", "note": "The Si has 4 O at 1.67 to 1.70 Å. The site of In that holds Si is of kind 2 of 2, which has 6 O at 2.13 to 2.23 Å in the perfect crystal. The site of In that holds Ga is of kind 2 of 2, which has 6 O at 2.13 to 2.23 Å in the perfect crystal.", "r²SCAN": -0.52, "HSE06": -0.54, "PBEsol": -0.52}, {"member": "Ge_In–Si_In(+2)", "note": "The Si has 4 O at 1.66 to 1.70 Å. The site of In that holds Si is of kind 2 of 2, which has 6 O at 2.13 to 2.23 Å in the perfect crystal. The site of In that holds Ge is of kind 2 of 2, which has 6 O at 2.13 to 2.23 Å in the perfect crystal.", "r²SCAN": -0.25, "HSE06": -0.27, "PBEsol": -0.26}, {"member": "Mg_In–Si_In(0)", "note": "The Si has 4 O at 1.66 to 1.70 Å. The site of In that holds Si is of kind 2 of 2, which has 6 O at 2.13 to 2.23 Å in the perfect crystal. The site of In that holds Mg is of kind 2 of 2, which has 6 O at 2.13 to 2.23 Å in the perfect crystal.", "r²SCAN": -0.84, "HSE06": -0.87, "PBEsol": -0.83}, {"member": "N_O–Si_In(0)", "note": "The Si has 3 O at 1.71 to 1.72 Å and 1 N at 1.72 Å. The site of In that holds Si is of kind 2 of 2, which has 6 O at 2.13 to 2.23 Å in the perfect crystal.", "r²SCAN": -1.31, "HSE06": -1.33, "PBEsol": -1.22}, {"member": "Si_In–H_i(+2)", "note": "The Si has 4 O at 1.67 to 1.69 Å. The site of In that holds Si is of kind 2 of 2, which has 6 O at 2.13 to 2.23 Å in the perfect crystal.", "r²SCAN": -0.11, "HSE06": -0.12, "PBEsol": -0.13}, {"member": "Si_In–O_i(+1)", "note": "The Si has 5 O at 1.70 to 1.93 Å. The site of In that holds Si is of kind 2 of 2, which has 6 O at 2.13 to 2.23 Å in the perfect crystal.", "r²SCAN": -0.13, "HSE06": -0.12, "PBEsol": -0.16}, {"member": "Si_In–O_i(-1)", "note": "The Si has 4 O at 1.63 to 1.67 Å. The site of In that holds Si is of kind 2 of 2, which has 6 O at 2.13 to 2.23 Å in the perfect crystal.", "r²SCAN": -1.38, "HSE06": -1.4, "PBEsol": -1.34}, {"member": "Si_In–Si_In(+2), its first Si", "note": "The Si has 4 O at 1.65 to 1.69 Å. The site of In that holds Si is of kind 2 of 2, which has 6 O at 2.13 to 2.23 Å in the perfect crystal. The site of In that holds Si is of kind 2 of 2, which has 6 O at 2.13 to 2.23 Å in the perfect crystal.", "r²SCAN": -0.31, "HSE06": -0.34, "PBEsol": -0.31}, {"member": "Si_In–Si_In(+2), its second Si", "note": "The Si has 4 O at 1.66 to 1.69 Å. The site of In that holds Si is of kind 2 of 2, which has 6 O at 2.13 to 2.23 Å in the perfect crystal. The site of In that holds Si is of kind 2 of 2, which has 6 O at 2.13 to 2.23 Å in the perfect crystal.", "r²SCAN": -0.26, "HSE06": -0.28, "PBEsol": -0.27}, {"member": "Si_In–Ti_In(+2)", "note": "The Si has 4 O at 1.68 to 1.69 Å. The site of In that holds Si is of kind 2 of 2, which has 6 O at 2.13 to 2.23 Å in the perfect crystal. The site of In that holds Ti is of kind 2 of 2, which has 6 O at 2.13 to 2.23 Å in the perfect crystal.", "r²SCAN": -0.17, "HSE06": -0.19, "PBEsol": -0.19}, {"member": "Si_In–Zn_In(0)", "note": "The Si has 4 O at 1.65 to 1.70 Å. The site of In that holds Si is of kind 2 of 2, which has 6 O at 2.13 to 2.23 Å in the perfect crystal. The site of In that holds Zn is of kind 2 of 2, which has 6 O at 2.13 to 2.23 Å in the perfect crystal.", "r²SCAN": -0.87, "HSE06": -0.9, "PBEsol": -0.87}, {"member": "Si_In–v_In(-2)", "note": "The Si has 4 O at 1.63 to 1.68 Å. The empty site of In is of kind 1 of 2, which has 6 O at 2.18 Å in the perfect crystal. The site of In that holds Si is of kind 2 of 2, which has 6 O at 2.13 to 2.23 Å in the perfect crystal.", "r²SCAN": -1.52, "HSE06": -1.54, "PBEsol": -1.49}, {"member": "Si_In–v_O(+3)", "note": "The Si has 4 O at 1.66 to 1.69 Å. The site of In that holds Si is of kind 2 of 2, which has 6 O at 2.13 to 2.23 Å in the perfect crystal.", "r²SCAN": 0.15, "HSE06": 0.14, "PBEsol": 0.12}], "agreement": {"margin": 0.1, "all methods": {"on_each_member's_sign": {"agree": 14, "disagree": 0, "too_close_to_tell": 1}, "on_each_pair's_order": {"agree": 90, "disagree": 0, "too_close_to_tell": 15}}, "HSE06 against r²SCAN": {"on_each_member's_sign": {"agree": 14, "disagree": 0, "too_close_to_tell": 1}, "on_each_pair's_order": {"agree": 91, "disagree": 0, "too_close_to_tell": 14}, "mean_difference": -0.0193, "mean_absolute_difference_as_percent_of_the_mean_size": 3.7, "mean_absolute_difference_in_changes_between_members_as_percent_of_their_mean_size": 1.7}, "PBEsol against r²SCAN": {"on_each_member's_sign": {"agree": 14, "disagree": 0, "too_close_to_tell": 1}, "on_each_pair's_order": {"agree": 90, "disagree": 0, "too_close_to_tell": 15}, "mean_difference": 0.00133, "mean_absolute_difference_as_percent_of_the_mean_size": 3.8, "mean_absolute_difference_in_changes_between_members_as_percent_of_their_mean_size": 5.6}}}]}